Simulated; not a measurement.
{"material": "Fm-3m PrH₂(110) on Cmcm Sr₂Ta₂O₇(010)", "family": "metals on semiconductors and insulators", "design": {"substrate": "Sr2Ta2O7", "film": "PrH2", "fit": 1}, "method": "One abrupt interface between two stoichiometric slabs in vacuum, at 0 K, with the film strained to the substrate. Indices are on the axes of each space group's standard setting. Each crystal was relaxed beforehand in r²SCAN+rVV10 in VASP. The learned potential PET-MAD ranked its faces and endings, and with D3 chose the arrangement, and but for magnetic metals and some other magnets set the film's thinning and inner displacements and each slab's far face, which DFT holds as they are. r²SCAN+rVV10 in our DFT code (PAW, 480 eV, dipole correction) relaxed up to 6 Å on each side of the interface, and the same atoms of each slab alone, for up to three pairs of endings. The values are those of the pair with the highest work of separation less the cost of its two cuts, which is the potential's less what the bare slabs gain in DFT. Band edges are those of the unstrained bulk crystals in HSE06, plus any spin–orbit shift from r²SCAN in VASP, lined up by the atoms' potentials in each slab's middle, and followed to the interface along any field there.", "check_against_measurements": {"summary": "The barriers were compared with published measurements on 249 pairs, whatever face was measured and with a pair's two barriers related by its measured gap, and were 0.45 eV off for electrons and 0.53 for holes (root mean square), with the largest misses on wide gaps. Their differences between two substrates under one metal beat predicting none, though for electrons only narrowly without the gaps of over 5 eV, but those between two metals on one substrate didn't: they were 0.44 eV off against 0.38, though 70% of those measured at 0.2 eV or more had the right sign. The works were compared with those of 62 pairs, mostly from liquid drops on ceramics or glass and then raised by 28% (the median by which the solid metals' calculated surface energies exceed their liquids' measured surface tensions), and were 0.76 J/m² too high on average, most of all on nitrides, SiC and diamond, and their differences were worse than predicting none (1.04 against 0.54 J/m²). The dipole is unchecked. Where two metals' barriers were calculated to differ by 0.65 eV or more, the measured difference was typically a third of that, so a ranking of metals is the calculation's, and may not hold in real contacts. The 25 electron barriers that were calculated at 0.6 eV or less, with 1.5 eV or more for holes, were 0.5 eV too low on average. About a fifth of the library was added after this comparison: most of its magnets, ordered alloys and semimetals, every crystal of over 24 atoms, and those with Pr, Nd or a noble gas. Eleven electron barriers with those metals, seven of them Cr's, were then 0.77 eV off, or 0.43 without Cr on BN, which was 2.2 eV too low. Three more were stopped unfinished.", "properties": {"electron barrier": {"bar": "missed, with an error in a change of substrate of 0.63 eV, against a bar of 0.40 and 1.31 for predicting no change", "least_change_taken_as_resolved": "0.65 eV"}, "hole barrier": {"bar": "missed, with an error in a change of substrate of 0.80 eV, against a bar of 0.40 and 1.71 for predicting no change", "least_change_taken_as_resolved": "0.8 eV"}}, "failed": {"a barrier's change between two metals on one substrate": "an error of 0.44 eV, against a bar of 0.40 and 0.38 for predicting no change", "work of separation": "an error in a change of 1.04 J/m², against a bar of 0.45 and 0.54 for predicting no change"}}, "known_limit": "Against measurements of liquid metals on crystals with a gap, this method's works of separation did worse than predicting no change. They are those of ideal, clean faces, and can be many times the measured ones, above all on diamond, SiC and nitrides. Our DFT code often warns that a k-mesh, which is shifted off Γ, lacks the crystal's symmetry. For 107 bulk crystals with that warning, the HSE06 gaps were within 0.1 eV of VASP's. Its effect on the slabs is untested.", "warnings": ["The 4f electrons of Pr are held in the core, as for a trivalent atom, by pslibrary's PAW files with an added f projector that was set by agreement with VASP.", "Nothing tests how far the two crystals would react in time, or whether this interface could be grown. Other faces, endings or oxygen contents can give very different values."], "caution": "Some of these results are doubtful; see the notes after them.", "substrate": {"formula": "Sr2Ta2O7", "space_group": "Cmcm", "lattice_lengths_A": [3.955, 27.185, 5.689], "face": "(010)", "cells_in_the_ending": 1, "outer_planes_before_relaxing": "SrO₂, TaO at 1.6 Å", "on_the_relaxed_bare_face": "each element's outermost atom lies at a depth of 0.0 Å for O, 0.5 Å for Sr and 1.2 Å for Ta", "hse06_gap_eV": 4.36, "r2scan_rvv10_gap_without_spin_orbit_coupling_eV": 3.43, "spin_orbit_coupling_included": true, "bare_ionisation_energy_eV": 7.57, "bare_electron_affinity_eV": 3.21}, "film": {"formula": "PrH2", "space_group": "Fm-3m", "lattice_lengths_A": [5.542, 5.542, 5.542], "face": "(110)", "cells_in_the_ending": 1, "outer_planes_before_relaxing": "PrH₂, PrH₂ at 2.0 Å", "on_the_relaxed_bare_face": "each element's outermost atom lies at a depth of 0.0 Å for H and 0.2 Å for Pr", "note": "The lattice lengths are the unstrained crystal's, and the bare levels the strained film's.", "bare_work_function_eV": 1.92}, "fit": "1 cell of PrH₂(110) on 1 of Sr₂Ta₂O₇(010), with [1-10] along [100], in 22.5 Å² and 62 atoms; the film is strained by +2.7% and +0.9% in the plane and −1.1% along its normal", "values": {"electron_barrier_eV": 0.11, "hole_barrier_eV": 4.25, "work_of_separation_J_per_m2": 1.66, "shortest_distance_across_A": 2.52, "interface_dipole_eV": -1.41}, "standard_errors": {"electron_barrier_eV": 0.2, "hole_barrier_eV": 0.2, "interface_dipole_eV": 0.2}, "definitions": {"electron_barrier_eV": "The substrate's conduction edge less the Fermi level.", "hole_barrier_eV": "The Fermi level less the substrate's valence edge.", "work_of_separation_J_per_m2": "The energy to part the interface into two relaxed slabs, with the film still strained.", "shortest_distance_across_A": "The shortest distance between an atom of the substrate and one of the film.", "interface_dipole_eV": "How far joining raises the film's levels against the substrate's, from where a common vacuum level puts them.", "standard_errors": "Rough allowances for tied endings, a field in a slab, charge in r²SCAN's bands or a semimetal's gap on the k-mesh. They aren't statistical, and leave out the method's own error."}, "search": ["the learned potential PET-MAD, with D3's dispersion, relaxed 32 placings, and has a work of separation of 1.86 J/m² for this one", "Sr₂Ta₂O₇ ends, before relaxing and in one cell of its face, in SrO₂, TaO at 1.6 Å", "PrH₂ ends, before relaxing and in one cell of its face, in PrH₂, PrH₂ at 2.0 Å", "the potential has no spin, and was given La in place of Pr"], "other_endings": [], "bonding": "shortest distance across 2.52 Å (Pr–O, the film's atom first); contacts within 1.17 times their covalent radii and 0.7 Å of both atoms' shortest: Pr–O 8.9 per nm² at 2.52 Å, H–Sr 8.9 per nm² at 2.55 Å", "structure": {"cell_A": [[3.955, 0.0, 0.0], [0.0, 5.689, 0.0], [0.0, 0.0, 50.4]], "symbols": "Sr O O Ta O O O Ta Sr O O O O Sr Ta O O O Ta O O Sr Sr O O Ta O O O Ta Sr O O O O Sr Ta O O O Ta O O Sr Pr H H Pr H H Pr H H Pr H H Pr H H Pr H H", "substrate_atoms": 44, "positions_from_the_learned_potential_A": [[0.0, 4.26, 7.29], [1.98, 2.86, 6.78], [1.98, 5.66, 6.79], [1.98, 1.42, 7.9], [0.0, 1.42, 8.26], [1.97, 2.82, 9.62], [1.98, 0.03, 9.63], [1.98, 4.27, 10.85], [0.01, 1.42, 10.87], [0.0, 4.27, 11.06], [1.98, 2.84, 12.34], [1.98, 0.0, 12.34], [3.95, 1.42, 13.62], [3.95, 4.27, 13.8], [1.98, 1.42, 13.84], [1.98, 2.89, 15.05], [1.98, 5.64, 15.05], [3.95, 4.27, 16.41], [1.98, 4.27, 16.69], [1.98, 2.91, 17.96], [1.98, 5.63, 17.96], [3.95, 1.42, 18.13], [1.98, 4.27, 20.15], [0.0, 2.78, 20.31], [0.0, 0.06, 20.31], [0.0, 1.42, 21.58], [1.98, 1.42, 21.87], [3.95, 2.8, 23.23], [3.95, 0.05, 23.23], [0.0, 4.27, 24.44], [1.98, 1.42, 24.48], [1.98, 4.27, 24.65], [0.0, 2.84, 25.94], [0.0, 0.0, 25.94], [1.98, 1.42, 27.25], [1.98, 4.28, 27.32], [3.95, 1.42, 27.37], [3.95, 2.88, 28.66], [3.95, 5.65, 28.66], [1.97, 4.27, 29.99], [3.95, 4.27, 30.18], [3.95, 2.92, 31.54], [3.95, 5.61, 31.54], [1.97, 1.42, 31.4], [1.99, 1.42, 43.38], [0.01, 0.09, 43.62], [0.01, 2.75, 43.62], [0.01, 4.26, 41.64], [1.98, 2.86, 41.59], [1.98, 5.67, 41.59], [1.99, 1.42, 39.6], [0.0, 5.66, 39.6], [0.0, 2.86, 39.6], [0.01, 4.26, 37.61], [1.98, 2.84, 37.62], [1.98, 5.69, 37.62], [1.98, 1.42, 35.64], [0.0, 5.68, 35.58], [0.0, 2.85, 35.58], [3.95, 4.27, 33.59], [1.98, 2.83, 33.61], [1.97, 0.01, 33.62]], "relaxed_positions_A": [[0.0, 4.26, 7.29], [1.98, 2.86, 6.78], [1.98, 5.66, 6.79], [1.98, 1.42, 7.9], [0.0, 1.42, 8.26], [1.97, 2.82, 9.62], [1.98, 0.03, 9.63], [1.98, 4.27, 10.85], [0.01, 1.42, 10.87], [0.0, 4.27, 11.06], [1.98, 2.84, 12.34], [1.98, 0.0, 12.34], [3.95, 1.42, 13.62], [3.95, 4.27, 13.8], [1.98, 1.42, 13.84], [1.98, 2.89, 15.05], [1.98, 5.64, 15.05], [3.95, 4.27, 16.41], [1.98, 4.27, 16.69], [1.98, 2.91, 17.96], [1.98, 5.63, 17.96], [3.95, 1.42, 18.13], [1.98, 4.27, 20.15], [0.0, 2.78, 20.31], [0.0, 0.06, 20.31], [0.0, 1.42, 21.58], [1.98, 1.42, 21.87], [3.95, 2.8, 23.23], [3.95, 0.05, 23.23], [0.0, 4.27, 24.44], [1.98, 1.42, 24.48], [1.98, 4.27, 24.65], [0.0, 2.84, 25.94], [0.0, 0.0, 25.94], [1.98, 1.42, 27.23], [1.98, 4.27, 27.37], [3.95, 1.42, 27.41], [3.95, 2.89, 28.65], [3.95, 5.64, 28.65], [1.98, 4.27, 30.02], [3.95, 4.27, 30.24], [3.96, 2.92, 31.55], [3.96, 5.62, 31.55], [1.98, 1.43, 31.56], [1.98, 1.43, 43.23], [0.01, 0.09, 43.48], [0.0, 2.75, 43.47], [0.0, 4.27, 41.49], [1.98, 2.87, 41.45], [1.97, 5.67, 41.45], [1.98, 1.42, 39.46], [0.0, 5.67, 39.46], [-0.0, 2.87, 39.46], [0.0, 4.27, 37.54], [1.98, 2.86, 37.55], [1.98, 5.68, 37.55], [1.98, 1.42, 35.62], [0.0, 5.73, 35.58], [0.0, 2.81, 35.58], [3.96, 4.27, 33.68], [1.98, 2.86, 33.66], [1.98, -0.01, 33.66]], "largest_force_eV_per_A": 0.028}, "notes_on_the_results": {"warnings": ["The Fermi level has reached r²SCAN's own conduction band, whose carriers hold it back, so the barriers are less sure. The edges are read just behind the relaxed atoms."]}, "run_times": ["structure search with the learned potential PET-MAD and D3 (62 atoms): 121 s on 16 vCPUs (Intel Xeon).", "r²SCAN+rVV10 potentials and edges of a bulk crystal in our DFT code (22 atoms): 7 s on 16 vCPUs (AMD EPYC).", "HSE06 band edges of a bulk crystal in our DFT code (22 atoms): 16 s on 60 vCPUs (Intel Xeon).", "r²SCAN+rVV10 relaxation of a slab in our DFT code, 3 runs (18 to 62 atoms): 41 to 151 s each on 16 vCPUs (Intel Xeon).", "r²SCAN+rVV10 single point of a slab in our DFT code, 3 runs (18 to 62 atoms): 11 to 139 s each on 16 vCPUs (Intel Xeon)."]}